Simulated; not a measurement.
{"series": "Bi at the grain boundaries of Au (fcc)", "what_changes": "the boundary", "about": "These values are gathered from the members' own records, and the series may have further members that aren't given here. A pair of members is compared in the methods that have both. The methods disagree on it if two put it in opposite orders, each by more than any stated margin, and it's otherwise too close to tell if one is within that margin. Signs are counted likewise. A percentage is null where the mean size is within the margin. Agreement between methods doesn't show that they're right.", "quantities": [{"quantity": "segregation energy, in eV: the guest's lowest form at the boundary less its lowest in the bulk, so negative where it's bound", "methods_and_checks": ["r²SCAN relaxations, from a learned potential's search, with the other methods as single points on those structures, scaled to their own lattices. They're at 0 K, with one guest in a small periodic cell. In our tests on 14 cases in metals, twice the area moved the lowest segregation energy by 0.04 eV on average (6% of the mean size, and at most 0.20 eV), and the change in the work of separation by 0.05 eV on average (5% of the mean size, and at most 0.39 eV). Harder searches on other potentials found a form over 0.05 eV lower, in the bulk or at the boundary, in none of 40 random cases, and on the faces in 1 of 40. This sort missed its lab check, of segregation energies in metals. Differences between guests' enthalpies in one metal were off by 0.43 eV, or 139% of their measured size. The median of three of our higher-energy boundaries stood for a polycrystal. Ours is the lowest site's energy at 0 K, while a measurement is made hot, and averages over many sites."], "members": [{"member": "Σ9 (221)[1-10] symmetric tilt boundary", "r²SCAN": -0.49, "PBEsol": -0.6, "RPBE": -0.38}, {"member": "Σ7 (321)[-111] symmetric tilt boundary", "r²SCAN": -0.61, "PBEsol": -0.69, "RPBE": -0.49}, {"member": "Σ5 (310)[001] symmetric tilt boundary", "r²SCAN": -0.91, "PBEsol": -1.03, "RPBE": -0.76}], "agreement": {"margin": 0.05, "all methods": {"on_each_member's_sign": {"agree": 3, "disagree": 0}, "on_each_pair's_order": {"agree": 3, "disagree": 0}}, "PBEsol against r²SCAN": {"on_each_member's_sign": {"agree": 3, "disagree": 0}, "on_each_pair's_order": {"agree": 3, "disagree": 0}, "mean_difference": -0.103, "mean_absolute_difference_as_percent_of_the_mean_size": 15.4, "mean_absolute_difference_in_changes_between_members_as_percent_of_their_mean_size": 9.5}, "RPBE against r²SCAN": {"on_each_member's_sign": {"agree": 3, "disagree": 0}, "on_each_pair's_order": {"agree": 3, "disagree": 0}, "mean_difference": 0.127, "mean_absolute_difference_as_percent_of_the_mean_size": 18.9, "mean_absolute_difference_in_changes_between_members_as_percent_of_their_mean_size": 9.5}}}, {"quantity": "change in the ideal work of separation, in eV for each guest, when the boundary is parted into two free faces, with the guest in its lowest form on or just under either face", "methods_and_checks": ["r²SCAN relaxations, from a learned potential's search, with the other methods as single points on those structures, scaled to their own lattices. They're at 0 K, with one guest in a small periodic cell. In our tests on 14 cases in metals, twice the area moved the lowest segregation energy by 0.04 eV on average (6% of the mean size, and at most 0.20 eV), and the change in the work of separation by 0.05 eV on average (5% of the mean size, and at most 0.39 eV). Harder searches on other potentials found a form over 0.05 eV lower, in the bulk or at the boundary, in none of 40 random cases, and on the faces in 1 of 40. This sort passed its lab check, of the sign of a guest's effect on cohesion in metals. Most of those measurements are loose, and the size of the change is unchecked."], "members": [{"member": "Σ9 (221)[1-10] symmetric tilt boundary", "r²SCAN": -1.04, "PBEsol": -0.98, "RPBE": -0.69}, {"member": "Σ7 (321)[-111] symmetric tilt boundary", "r²SCAN": -1.09, "PBEsol": -1.06, "RPBE": -0.72}, {"member": "Σ5 (310)[001] symmetric tilt boundary", "r²SCAN": -0.79, "PBEsol": -0.7, "RPBE": -0.43}], "agreement": {"margin": 0.05, "all methods": {"on_each_member's_sign": {"agree": 3, "disagree": 0}, "on_each_pair's_order": {"agree": 2, "disagree": 0, "too_close_to_tell": 1}}, "PBEsol against r²SCAN": {"on_each_member's_sign": {"agree": 3, "disagree": 0}, "on_each_pair's_order": {"agree": 2, "disagree": 0, "too_close_to_tell": 1}, "mean_difference": 0.06, "mean_absolute_difference_as_percent_of_the_mean_size": 6.2, "mean_absolute_difference_in_changes_between_members_as_percent_of_their_mean_size": 20.0}, "RPBE against r²SCAN": {"on_each_member's_sign": {"agree": 3, "disagree": 0}, "on_each_pair's_order": {"agree": 2, "disagree": 0, "too_close_to_tell": 1}, "mean_difference": 0.36, "mean_absolute_difference_as_percent_of_the_mean_size": 37.0, "mean_absolute_difference_in_changes_between_members_as_percent_of_their_mean_size": 6.7}}}]}